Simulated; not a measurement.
{"property": "segregation of a dopant, solute or vacancy to a planar fault", "host": "MoSi2", "host_structure": "C11b", "fault": "stacking fault on (1 1 0), with a shift of 1/4[1 -1 1]", "guest": "Zr on a site of Mo", "series": ["Guests on sites of Mo at the stacking fault on (1 1 0), with a shift of 1/4[1 -1 1] in C11b MoSi2"], "definition": "A segregation energy is that of the cell with the guest at a site, less that with it at the reference, 12.4 Å from the fault's middle. A negative one means that the fault binds the guest.", "method": "r²SCAN, with plane waves and PAW, in a fixed periodic cell of 132 sites, in which the faults lie 25 Å apart and the guest 9.0 Å from its images. The learned potential PET-MAD, which knows no charge, relaxed 15 starts, with the guest or its neighbours pushed off each site. r²SCAN relaxed every atom, from each ideal site, keeping each start's symmetry. The plane waves faded out smoothly about a cutoff of 450 eV, with Gaussian smearing of 0.2 eV, and energies are taken to zero width. It was relaxed on 3×3×1 k-points, and its energy is on 8×8×2. The DFT code's search for lower electronic states ran on each final structure, on the coarser mesh, and included magnetic ones. PBEsol and RPBE repeated the main sites as single points on r²SCAN's structures, at 300 and 300 eV. The structures were scaled by 0.998 for PBEsol and 1.010 for RPBE, which brings the pure host to that functional's own volume. There is no spin–orbit coupling, and no vibration or temperature. Neighbours are listed out to 3.14 Å, or to 1.22 times the nearest one's distance if that is more.", "known_errors": "These segregation energies haven't been checked against measurements. Wider or longer cells, or denser k-meshes, moved the energies of ten substitutional solutes in nonmagnetic elemental metals by 0.005 eV (5%) on average, and at most by 0.02. Larger cells weren't tried in compounds. A search with three times the starts and no symmetry changed one of 13 cases drawn at random, none of them an interstitial, by over 0.01 eV. That was Ni in TiN, by 0.06, which can leave its site in several directions. A metal's expansion is an estimate, corrected by the finer mesh's stress and a guessed stiffness, and can differ by 0.05 Å from its relaxed structure's.", "segregation_energy_on_the_site_nearest_the_fault's_middle_eV": {"r2SCAN": -0.212, "PBEsol": -0.166, "RPBE": -0.165}, "agreement": "The methods agree on the sign. They span 0.047, or 26% of their mean size.", "lowest_site_near_the_fault": {"height_ang": -3.35, "segregation_energy_eV": {"r2SCAN": -0.26, "PBEsol": -0.239, "RPBE": -0.235}}, "sites": [{"height_ang": -1.1, "segregation_energy_eV": {"r2SCAN": -0.212, "PBEsol": -0.166, "RPBE": -0.165}, "r2SCAN": {"without_the_guest": {"neighbours_ang": "2 Si at 2.573, 4 Si at 2.595, 2 Si at 2.606, 2 Si at 2.630", "bader_charge_e": 0.14}, "neighbours_ang": "2 Si at 2.609, 4 Si at 2.627, 2 Si at 2.658, 2 Si at 2.698, 2 Mo at 3.150", "move_off_the_site_ang": 0.03, "bader_charge_e": 1.2, "segregation_on_the_coarser_mesh_eV": -0.253}}, {"height_ang": -3.35, "segregation_energy_eV": {"r2SCAN": -0.26, "PBEsol": -0.239, "RPBE": -0.235}, "r2SCAN": {"without_the_guest": {"neighbours_ang": "2 Si at 2.596, 2 Si at 2.601, 2 Si at 2.607, 2 Si at 2.612, 2 Si at 2.623", "bader_charge_e": 0.16}, "neighbours_ang": "2 Si at 2.628, 2 Si at 2.637, 2 Si at 2.643, 2 Si at 2.651, 2 Si at 2.674, 2 Mo at 3.204", "move_off_the_site_ang": 0.02, "bader_charge_e": 1.16, "segregation_on_the_coarser_mesh_eV": -0.287}}, {"height_ang": -5.61, "segregation_energy_eV": {"r2SCAN": -0.06}, "r2SCAN": {"without_the_guest": {"neighbours_ang": "2 Si at 2.597, 4 Si at 2.603, 2 Si at 2.609, 2 Si at 2.624", "bader_charge_e": 0.16}, "neighbours_ang": "2 Si at 2.635, 6 Si at 2.645, 2 Si at 2.654", "move_off_the_site_ang": 0.0, "bader_charge_e": 1.16, "segregation_on_the_coarser_mesh_eV": -0.076}}, {"height_ang": -10.15, "segregation_energy_eV": {"r2SCAN": 0.0}, "r2SCAN": {"without_the_guest": {"neighbours_ang": "8 Si at 2.604, 2 Si at 2.622", "bader_charge_e": 0.16}, "neighbours_ang": "2 Si at 2.633, 4 Si at 2.645, 4 Si at 2.651", "move_off_the_site_ang": 0.0, "bader_charge_e": 1.16, "segregation_on_the_coarser_mesh_eV": 0.001}}, {"height_ang": -12.41, "role": "the reference", "stands_at_eV": 0.0, "r2SCAN": {"without_the_guest": {"neighbours_ang": "8 Si at 2.604, 2 Si at 2.622", "bader_charge_e": 0.16}, "neighbours_ang": "2 Si at 2.634, 4 Si at 2.645, 4 Si at 2.652", "move_off_the_site_ang": 0.0, "bader_charge_e": 1.16}}], "relaxation_volume_at_the_reference_from_the_cell's_pressure_r2SCAN_ang3": 8.4, "clean_fault_r2SCAN": {"energy_mJ_per_m2": 323, "expansion_along_the_normal_ang": -0.08, "volume_for_each_site_ang3": 13.32}, "perfect_crystal_r2SCAN": {"space_group": "I4/mmm (139)", "unstrained_cell_to_which_the_indices_refer": {"a_ang": 3.202, "b_ang": 3.202, "c_ang": 7.818, "alpha": 90.0, "beta": 90.0, "gamma": 90.0}, "bulk_modulus_at_fixed_shape_and_sites_GPa": 222}, "structures_r2SCAN": {"about": "The atoms are those nearest the guest, in Å from it, with z along the fault's normal.", "cell_ang": [[9.035, 0.0, 0.0], [4.496, 7.837, 0.0], [-2.259, 0.0, 24.824]], "at_a_height_of_-1.1_ang": ["Zr 0.000 0.000 0.000", "Si -0.032 1.371 2.219", "Si 0.033 -1.370 2.220", "Si -2.256 -1.341 -0.040", "Si 2.257 1.340 -0.041", "Si 0.015 2.628 -0.016", "Si -0.014 -2.629 -0.017", "Si 1.138 0.659 -2.310", "Si -1.136 -0.660 -2.311", "Si -2.333 1.354 -0.035", "Si 2.334 -1.354 -0.034", "Mo -2.267 0.005 2.186", "Mo 2.268 -0.005 2.186", "Mo -1.141 1.955 -2.283", "Mo 1.142 -1.956 -2.283", "Si 2.271 2.601 2.190", "Si -2.272 -2.601 2.189", "Si 2.260 -2.616 2.196", "Si -2.259 2.616 2.197", "Si 1.137 3.268 -2.288", "Si -1.137 -3.269 -2.288", "Si -3.410 0.644 -2.291", "Si 3.412 -0.645 -2.292", "Mo 2.249 3.918 -0.028", "Mo 4.518 0.000 -0.028", "Mo -3.397 -1.973 -2.302", "Mo 3.398 1.972 -2.302", "Mo 0.001 0.000 -4.560", "Si -1.155 0.649 4.438", "Si 1.155 -0.648 4.438"], "at_the_reference": ["Zr 0.000 0.000 0.000", "Si -2.279 -1.320 0.000", "Si 2.279 1.320 0.000", "Si -0.021 2.645 0.000", "Si -2.284 1.334 0.000", "Si 2.284 -1.334 0.000", "Si 0.021 -2.645 0.000", "Si -1.130 -0.655 2.308", "Si -1.130 -0.654 -2.308", "Si 1.130 0.654 2.308", "Si 1.130 0.655 -2.308", "Mo -1.143 1.973 2.297", "Mo 1.143 -1.973 -2.297", "Mo -1.144 1.975 -2.297", "Mo 1.144 -1.975 2.297", "Si -3.404 0.645 2.270", "Si 1.134 3.273 2.270", "Si -1.134 -3.273 -2.270", "Si 3.404 -0.645 -2.270", "Si -3.404 0.647 -2.270", "Si 1.134 3.275 -2.270", "Si -1.134 -3.275 2.270", "Si 3.404 -0.647 2.270", "Mo 2.248 3.918 0.000", "Mo 4.517 0.000 0.000", "Mo -3.393 -1.966 2.292", "Mo -3.394 -1.965 -2.292", "Mo 3.394 1.965 2.292", "Mo 3.393 1.966 -2.292", "Mo -0.001 0.001 -4.562"]}, "run_times": ["r²SCAN relaxation of the perfect crystal, in the DFT code (3 atoms): 56 s on 8 vCPUs (AMD EPYC).", "a search of a boundary's structures on the learned potential PET-MAD (33 atoms): 34 s on 16 vCPUs (Intel Xeon).", "r²SCAN relaxation of a fault, with single points of it and of the perfect crystal, in the DFT code (33 atoms): 749 s on 16 vCPUs (AMD EPYC).", "a search of a guest's sites and forms on the learned potential PET-MAD (132 atoms): 66 s on 16 vCPUs (AMD EPYC).", "r²SCAN runs of the wide cell without a guest, in the DFT code, 2 runs (132 atoms): 306 to 618 s each on 16 vCPUs (AMD EPYC, Intel Xeon).", "r²SCAN relaxation and single point of a guest at one site, in the DFT code, 5 runs (132 atoms): 583 to 1,772 s each on 16 vCPUs (AMD EPYC, Intel Xeon).", "PBEsol search for the perfect crystal's volume, in the DFT code (3 atoms): 12 s on 8 vCPUs (AMD EPYC).", "PBEsol single points on r²SCAN's structures, in the DFT code, 3 runs (132 atoms): 287 to 752 s each on 16 vCPUs (AMD EPYC, Intel Xeon, Intel Xeon 6975P-C).", "RPBE search for the perfect crystal's volume, in the DFT code (3 atoms): 15 s on 8 vCPUs (AMD EPYC).", "RPBE single points on r²SCAN's structures, in the DFT code, 3 runs (132 atoms): 269 to 767 s each on 16 vCPUs (Intel Xeon, Intel Xeon 6975P-C)."]}